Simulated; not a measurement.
{"material": "Fm-3m Ag(100) on Fddd RuGa₂(111)", "family": "metals on semiconductors and insulators", "design": {"substrate": "RuGa2", "film": "Ag", "fit": 1}, "method": "One abrupt interface between two stoichiometric slabs in vacuum, at 0 K, with the film strained to the substrate. Indices are on the axes of each space group's standard setting. Each crystal was relaxed beforehand in r²SCAN+rVV10 in VASP. The learned potential PET-MAD ranked its faces and endings, and with D3 chose the arrangement, and but for magnetic metals and some other magnets set the film's thinning and inner displacements and each slab's far face, which DFT holds as they are. r²SCAN+rVV10 in our DFT code (PAW, 480 eV, dipole correction) relaxed up to 6 Å on each side of the interface, and the same atoms of each slab alone, for up to three pairs of endings. The values are those of the pair with the highest work of separation less the cost of its two cuts, which is the potential's less what the bare slabs gain in DFT. Band edges are those of the unstrained bulk crystals in HSE06, plus any spin–orbit shift from r²SCAN in VASP, lined up by the atoms' potentials in each slab's middle, and followed to the interface along any field there.", "check_against_measurements": {"summary": "The barriers were compared with published measurements on 249 pairs, whatever face was measured and with a pair's two barriers related by its measured gap, and were 0.45 eV off for electrons and 0.53 for holes (root mean square), with the largest misses on wide gaps. Their differences between two substrates under one metal beat predicting none, though for electrons only narrowly without the gaps of over 5 eV, but those between two metals on one substrate didn't: they were 0.44 eV off against 0.38, though 70% of those measured at 0.2 eV or more had the right sign. The works were compared with those of 62 pairs, mostly from liquid drops on ceramics or glass and then raised by 28% (the median by which the solid metals' calculated surface energies exceed their liquids' measured surface tensions), and were 0.76 J/m² too high on average, most of all on nitrides, SiC and diamond, and their differences were worse than predicting none (1.04 against 0.54 J/m²). The dipole is unchecked. Where two metals' barriers were calculated to differ by 0.65 eV or more, the measured difference was typically a third of that, so a ranking of metals is the calculation's, and may not hold in real contacts. The 25 electron barriers that were calculated at 0.6 eV or less, with 1.5 eV or more for holes, were 0.5 eV too low on average. About a fifth of the library was added after this comparison: most of its magnets, ordered alloys and semimetals, every crystal of over 24 atoms, and those with Pr, Nd or a noble gas. Eleven electron barriers with those metals, seven of them Cr's, were then 0.77 eV off, or 0.43 without Cr on BN, which was 2.2 eV too low. Three more were stopped unfinished.", "properties": {"electron barrier": {"bar": "missed, with an error in a change of substrate of 0.63 eV, against a bar of 0.40 and 1.31 for predicting no change", "least_change_taken_as_resolved": "0.65 eV"}, "hole barrier": {"bar": "missed, with an error in a change of substrate of 0.80 eV, against a bar of 0.40 and 1.71 for predicting no change", "least_change_taken_as_resolved": "0.8 eV"}}, "failed": {"a barrier's change between two metals on one substrate": "an error of 0.44 eV, against a bar of 0.40 and 0.38 for predicting no change", "work of separation": "an error in a change of 1.04 J/m², against a bar of 0.45 and 0.54 for predicting no change"}}, "known_limit": "Against measurements of liquid metals on crystals with a gap, this method's works of separation did worse than predicting no change. They are those of ideal, clean faces, and can be many times the measured ones, above all on diamond, SiC and nitrides.", "warnings": ["Nothing tests how far the two crystals would react in time, or whether this interface could be grown. Other faces, endings or oxygen contents can give very different values."], "caution": "Some of these results are doubtful; see the notes after them.", "substrate": {"formula": "RuGa2", "space_group": "Fddd", "lattice_lengths_A": [4.714, 8.158, 8.668], "face": "(111)", "cells_in_the_ending": 1, "outer_planes_before_relaxing": "Ga, RuGa at 1.1 Å, RuGa at 2.3 Å", "on_the_relaxed_bare_face": "each element's outermost atom lies at a depth of 0.0 Å for Ga and 1.0 Å for Ru", "hse06_gap_eV": 0.59, "r2scan_rvv10_gap_without_spin_orbit_coupling_eV": 0.28, "spin_orbit_coupling_included": true, "bare_ionisation_energy_eV": 4.32, "bare_electron_affinity_eV": 3.73}, "film": {"formula": "Ag", "space_group": "Fm-3m", "lattice_lengths_A": [4.083, 4.083, 4.083], "face": "(100)", "cells_in_the_ending": 1, "outer_planes_before_relaxing": "Ag, Ag at 2.0 Å", "note": "The lattice lengths are the unstrained crystal's, and the bare levels the strained film's.", "bare_work_function_eV": 4.27}, "fit": "8 cells of Ag(100) on 3 of RuGa₂(111), with [01-1] along [01-1], in 67.7 Å² and 156 atoms; the film is strained by +4.1% and −2.5% in the plane and −0.8% along its normal", "values": {"electron_barrier_eV": 0.94, "hole_barrier_eV": -0.35, "work_of_separation_J_per_m2": 2.11, "shortest_distance_across_A": 2.49, "interface_dipole_eV": -0.41}, "standard_errors": {"electron_barrier_eV": 0.35, "hole_barrier_eV": 0.35, "interface_dipole_eV": 0.35}, "definitions": {"electron_barrier_eV": "The substrate's conduction edge less the Fermi level.", "hole_barrier_eV": "The Fermi level less the substrate's valence edge.", "work_of_separation_J_per_m2": "The energy to part the interface into two relaxed slabs, with the film still strained.", "shortest_distance_across_A": "The shortest distance between an atom of the substrate and one of the film.", "interface_dipole_eV": "How far joining raises the film's levels against the substrate's, from where a common vacuum level puts them.", "standard_errors": "Rough allowances for tied endings, a field in a slab, charge in r²SCAN's bands or a semimetal's gap on the k-mesh. They aren't statistical, and leave out the method's own error."}, "search": ["the learned potential PET-MAD, with D3's dispersion, relaxed 32 placings, and has a work of separation of 2.21 J/m² for this one", "RuGa₂ ends, before relaxing and in one cell of its face, in Ga, RuGa at 1.1 Å, RuGa at 2.3 Å"], "other_endings": [], "bonding": "shortest distance across 2.49 Å (Ag–Ga, the film's atom first); contacts within 1.17 times their covalent radii and 0.7 Å of both atoms' shortest: Ag–Ga 28.1 per nm² at 2.49–3.12 Å, Ag–Ru 5.9 per nm² at 2.90–3.18 Å", "structure": {"cell_A": [[-3.532, 4.791, 0.0], [-10.601, -4.791, 0.0], [0.0, 0.0, 48.0]], "symbols": "Ga Ga Ru Ru Ga Ga Ga Ga Ru Ru Ga Ga Ga Ga Ru Ru Ga Ga Ga Ga Ru Ru Ga Ga Ga Ga Ru Ru Ga Ga Ga Ga Ru Ru Ga Ga Ga Ga Ru Ru Ga Ga Ga Ga Ru Ru Ga Ga Ga Ga Ru Ru Ga Ga Ga Ga Ru Ru Ga Ga Ga Ga Ru Ru Ga Ga Ga Ga Ru Ru Ga Ga Ga Ga Ru Ru Ga Ga Ga Ga Ru Ru Ga Ga Ga Ga Ru Ru Ga Ga Ga Ga Ru Ru Ga Ga Ga Ga Ru Ru Ga Ga Ga Ga Ru Ru Ga Ga Ag Ag Ag Ag Ag Ag Ag Ag Ag Ag Ag Ag Ag Ag Ag Ag Ag Ag Ag Ag Ag Ag Ag Ag Ag Ag Ag Ag Ag Ag Ag Ag Ag Ag Ag Ag Ag Ag Ag Ag Ag Ag Ag Ag Ag Ag Ag Ag", "substrate_atoms": 108, "positions_from_the_learned_potential_A": [[-7.04, 3.11, 7.38], [-5.57, 0.53, 7.98], [-4.69, 2.87, 8.41], [-3.51, -0.05, 9.45], [-7.03, 2.15, 9.7], [-4.7, 4.22, 10.53], [-4.66, 1.66, 10.89], [-3.5, -1.17, 11.81], [-7.04, 1.07, 12.15], [-4.7, 3.03, 13.04], [-4.72, 0.5, 13.33], [-7.07, 2.46, 14.26], [-2.33, -0.09, 14.58], [-4.68, 1.87, 15.51], [-4.7, -0.67, 15.8], [-7.06, 1.3, 16.73], [-5.9, 3.55, 17.03], [-4.72, 0.72, 17.95], [-4.69, -1.83, 18.28], [-7.04, 0.13, 19.2], [-5.88, 2.39, 19.5], [-4.7, -0.44, 20.42], [-8.25, 1.81, 20.72], [-2.37, -1.02, 21.64], [-5.87, 1.22, 21.97], [-4.69, -1.61, 22.89], [-8.24, 0.65, 23.19], [-5.89, 2.61, 24.08], [-5.92, 0.08, 24.43], [-8.28, 1.98, 25.33], [-3.54, -0.56, 25.66], [-5.9, 1.53, 26.59], [-4.69, 3.71, 26.73], [-8.23, 0.84, 27.71], [-3.87, -1.67, 28.23], [-5.93, 0.31, 28.85], [-2.33, 3.11, 7.38], [-0.86, 0.53, 7.98], [-10.58, -1.92, 8.41], [-12.93, -0.05, 9.45], [-2.32, 2.15, 9.7], [-10.59, -0.57, 10.53], [-10.55, -3.13, 10.89], [-12.92, -1.17, 11.81], [-2.33, 1.07, 12.15], [-10.59, -1.76, 13.04], [-10.61, -4.29, 13.33], [-2.36, 2.46, 14.26], [-11.75, -0.09, 14.58], [-10.57, -2.92, 15.51], [-3.52, 4.13, 15.8], [-2.35, 1.3, 16.73], [-11.79, -1.24, 17.03], [-10.61, -4.07, 17.95], [-3.51, 2.96, 18.28], [-2.33, 0.13, 19.2], [-11.77, -2.4, 19.5], [-3.53, 4.35, 20.42], [-3.54, 1.81, 20.72], [-11.79, -1.02, 21.64], [-1.15, 1.22, 21.97], [-3.51, 3.18, 22.89], [-3.53, 0.65, 23.19], [-11.78, -2.18, 24.07], [-1.2, 0.11, 24.47], [-3.5, 1.98, 25.34], [-12.93, -0.57, 25.7], [-1.15, 1.48, 26.87], [-10.6, -1.07, 26.8], [-3.56, 0.84, 27.74], [-2.6, 3.18, 28.25], [-1.61, -0.26, 28.96], [-8.22, -1.68, 7.38], [-10.28, 0.53, 7.98], [-5.87, -1.92, 8.41], [-8.22, -0.05, 9.45], [-8.21, -2.64, 9.7], [-5.87, -0.57, 10.53], [-9.37, 1.66, 10.89], [-8.21, -1.17, 11.81], [-11.75, 1.07, 12.15], [-5.88, -1.76, 13.04], [-9.43, 0.5, 13.33], [-8.25, -2.33, 14.26], [-7.04, -0.09, 14.58], [-9.39, 1.87, 15.51], [-9.41, -0.67, 15.8], [-8.24, -3.5, 16.73], [-7.08, -1.24, 17.03], [-9.43, 0.72, 17.95], [-9.4, -1.83, 18.28], [-11.75, 0.13, 19.2], [-7.06, -2.4, 19.5], [-9.42, -0.44, 20.42], [-9.43, -2.98, 20.72], [-7.08, -1.02, 21.64], [-10.58, 1.22, 21.97], [-9.4, -1.61, 22.89], [-9.42, -4.14, 23.19], [-7.07, -2.19, 24.08], [-10.63, 0.07, 24.42], [-9.53, -2.81, 25.35], [-8.27, -0.59, 25.66], [-10.68, 1.54, 26.54], [-5.91, -1.08, 26.78], [-9.39, -3.95, 27.78], [-8.49, -1.63, 28.29], [-10.49, 0.45, 28.79], [-9.88, 0.79, 40.62], [-7.89, 0.49, 38.63], [-9.87, 0.79, 36.6], [-7.87, 0.49, 34.55], [-9.88, 0.79, 32.53], [-7.91, 0.32, 30.52], [-8.11, -1.61, 40.62], [-6.12, -1.91, 38.63], [-8.1, -1.6, 36.6], [-6.1, -1.92, 34.58], [-8.08, -1.61, 32.59], [-5.99, -2.11, 30.18], [-10.32, -3.4, 40.62], [-8.33, -3.7, 38.63], [-10.31, -3.4, 36.6], [-8.32, -3.7, 34.58], [-10.38, -3.36, 32.63], [-8.42, -3.55, 30.62], [-12.09, -1.01, 40.62], [-10.1, -1.31, 38.63], [-12.08, -1.0, 36.6], [-10.08, -1.29, 34.61], [-12.06, -1.0, 32.62], [-10.17, -1.41, 30.55], [-1.93, -0.41, 40.62], [-3.47, 4.08, 38.63], [-1.92, -0.4, 36.6], [-3.48, 4.09, 34.59], [-1.93, -0.41, 32.56], [-3.35, 4.18, 30.66], [-3.69, 1.99, 40.62], [-1.71, 1.69, 38.63], [-3.69, 1.99, 36.6], [-1.72, 1.69, 34.61], [-3.69, 1.99, 32.6], [-1.81, 1.78, 30.49], [-7.67, 2.59, 40.62], [-5.68, 2.29, 38.63], [-7.66, 2.59, 36.6], [-5.69, 2.28, 34.56], [-7.67, 2.56, 32.5], [-5.59, 2.3, 30.53], [-5.9, 0.19, 40.62], [-3.91, -0.11, 38.63], [-5.9, 0.19, 36.6], [-3.92, -0.12, 34.56], [-5.89, 0.14, 32.51], [-3.91, -0.13, 30.54]], "relaxed_positions_A": [[-7.04, 3.11, 7.38], [-5.57, 0.53, 7.98], [-4.69, 2.87, 8.41], [-3.51, -0.05, 9.45], [-7.03, 2.15, 9.7], [-4.7, 4.22, 10.53], [-4.66, 1.66, 10.89], [-3.5, -1.17, 11.81], [-7.04, 1.07, 12.15], [-4.7, 3.03, 13.04], [-4.72, 0.5, 13.33], [-7.07, 2.46, 14.26], [-2.33, -0.09, 14.58], [-4.68, 1.87, 15.51], [-4.7, -0.67, 15.8], [-7.06, 1.3, 16.73], [-5.9, 3.55, 17.03], [-4.72, 0.72, 17.95], [-4.69, -1.83, 18.28], [-7.04, 0.13, 19.2], [-5.88, 2.39, 19.5], [-4.7, -0.44, 20.42], [-8.25, 1.81, 20.72], [-2.37, -1.02, 21.64], [-5.87, 1.22, 21.97], [-4.69, -1.61, 22.89], [-8.24, 0.65, 23.19], [-5.88, 2.61, 24.09], [-5.91, 0.08, 24.42], [-8.27, 2.02, 25.32], [-3.52, -0.54, 25.65], [-5.89, 1.53, 26.57], [-4.68, 3.71, 26.75], [-8.21, 0.88, 27.74], [-3.76, -1.63, 28.18], [-5.89, 0.33, 28.85], [-2.33, 3.11, 7.38], [-0.86, 0.53, 7.98], [-10.58, -1.92, 8.41], [-12.93, -0.05, 9.45], [-2.32, 2.15, 9.7], [-10.59, -0.57, 10.53], [-10.55, -3.13, 10.89], [-12.92, -1.17, 11.81], [-2.33, 1.07, 12.15], [-10.59, -1.76, 13.04], [-10.61, -4.29, 13.33], [-2.36, 2.46, 14.26], [-11.75, -0.09, 14.58], [-10.57, -2.92, 15.51], [-3.52, 4.13, 15.8], [-2.35, 1.3, 16.73], [-11.79, -1.24, 17.03], [-10.61, -4.07, 17.95], [-3.51, 2.96, 18.28], [-2.33, 0.13, 19.2], [-11.77, -2.4, 19.5], [-3.53, 4.35, 20.42], [-3.54, 1.81, 20.72], [-11.79, -1.02, 21.64], [-1.15, 1.22, 21.97], [-3.51, 3.18, 22.89], [-3.53, 0.65, 23.19], [-11.77, -2.17, 24.09], [-1.18, 0.11, 24.45], [-3.51, 2.0, 25.32], [-12.92, -0.54, 25.68], [-1.14, 1.5, 26.74], [-10.59, -1.06, 26.81], [-3.55, 0.86, 27.76], [-2.53, 3.18, 28.21], [-1.49, -0.08, 28.91], [-8.22, -1.68, 7.38], [-10.28, 0.53, 7.98], [-5.87, -1.92, 8.41], [-8.22, -0.05, 9.45], [-8.21, -2.64, 9.7], [-5.87, -0.57, 10.53], [-9.37, 1.66, 10.89], [-8.21, -1.17, 11.81], [-11.75, 1.07, 12.15], [-5.88, -1.76, 13.04], [-9.43, 0.5, 13.33], [-8.25, -2.33, 14.26], [-7.04, -0.09, 14.58], [-9.39, 1.87, 15.51], [-9.41, -0.67, 15.8], [-8.24, -3.5, 16.73], [-7.08, -1.24, 17.03], [-9.43, 0.72, 17.95], [-9.4, -1.83, 18.28], [-11.75, 0.13, 19.2], [-7.06, -2.4, 19.5], [-9.42, -0.44, 20.42], [-9.43, -2.98, 20.72], [-7.08, -1.02, 21.64], [-10.58, 1.22, 21.97], [-9.4, -1.61, 22.89], [-9.42, -4.14, 23.19], [-7.06, -2.18, 24.1], [-10.62, 0.08, 24.42], [-9.49, -2.78, 25.33], [-8.25, -0.55, 25.65], [-10.65, 1.54, 26.54], [-5.9, -1.07, 26.82], [-9.4, -3.94, 27.82], [-8.44, -1.61, 28.22], [-10.49, 0.42, 28.78], [-9.86, 0.79, 40.65], [-7.87, 0.49, 38.66], [-9.85, 0.79, 36.63], [-7.85, 0.5, 34.56], [-9.84, 0.8, 32.52], [-7.85, 0.33, 30.56], [-8.1, -1.6, 40.65], [-6.11, -1.91, 38.66], [-8.09, -1.6, 36.63], [-6.08, -1.92, 34.61], [-8.04, -1.61, 32.6], [-5.94, -2.14, 30.05], [-10.3, -3.4, 40.65], [-8.32, -3.7, 38.66], [-10.3, -3.4, 36.63], [-8.3, -3.69, 34.6], [-10.34, -3.35, 32.65], [-8.39, -3.57, 30.65], [-12.07, -1.01, 40.65], [-10.08, -1.31, 38.66], [-12.06, -1.0, 36.63], [-10.06, -1.28, 34.63], [-12.04, -0.99, 32.64], [-10.1, -1.4, 30.56], [-1.91, -0.41, 40.65], [-3.46, 4.08, 38.66], [-1.91, -0.4, 36.63], [-3.46, 4.1, 34.62], [-1.92, -0.41, 32.58], [-3.35, 4.16, 30.68], [-3.68, 1.99, 40.65], [-1.69, 1.69, 38.66], [-3.67, 1.99, 36.63], [-1.7, 1.69, 34.63], [-3.68, 2.01, 32.62], [-1.76, 1.81, 30.58], [-7.65, 2.59, 40.65], [-5.66, 2.29, 38.66], [-7.65, 2.59, 36.63], [-5.68, 2.28, 34.59], [-7.66, 2.57, 32.48], [-5.58, 2.33, 30.5], [-5.89, 0.19, 40.65], [-3.9, -0.11, 38.66], [-5.88, 0.2, 36.63], [-3.9, -0.12, 34.59], [-5.85, 0.14, 32.52], [-3.86, -0.11, 30.56]], "largest_force_eV_per_A": 0.041}, "notes_on_the_results": {"warnings": ["Alone, the slab of RuGa₂ has states deep in its gap, as a face that isn't fully reconstructed does. Its bare levels, the dipole and the work may therefore be far from a real surface's, and so may the line-up where the crystals hardly bond.", "The Fermi level has reached r²SCAN's own valence band, whose carriers hold it back, so the barriers are less sure. The edges are read just behind the relaxed atoms.", "A negative barrier's size isn't reliable, since the edges were corrected after the charge had settled, and the k-mesh misses the band's extremum. It means that there is little or no barrier, and that the other is about the gap."]}, "run_times": ["structure search with the learned potential PET-MAD and D3 (156 atoms): 204 s on 16 vCPUs (AMD EPYC).", "r²SCAN+rVV10 potentials and edges of a bulk crystal in our DFT code (6 atoms): 5 s on 16 vCPUs (AMD EPYC).", "HSE06 band edges of a bulk crystal in our DFT code (6 atoms): 21 s on 16 vCPUs (AMD EPYC).", "r²SCAN+rVV10 relaxation of a slab in our DFT code, 3 runs (48 to 156 atoms): 21 to 751 s each on 16 vCPUs (AMD EPYC).", "r²SCAN+rVV10 single point of a slab in our DFT code (156 atoms): 418 s on 60 vCPUs (AMD EPYC).", "r²SCAN+rVV10 single point of a slab in our DFT code, 2 runs (48 to 108 atoms): 100 to 481 s each on 16 vCPUs (Intel Xeon)."]}